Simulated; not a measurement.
{"formula": "La4NiB14", "space_group": "P4/mnc", "property": "plasma frequency and Fermi velocity", "method": {"name": "r²SCAN", "program": "The DFT code and BoltzTraP2 26.3.1", "known_error": "In our tests on 28 metals, its plasma frequencies missed the measured ones by 13% in the median and were mostly too high, most of all in the magnets Fe and FeSn, at 1.7 and 2.6 times the measured."}, "notes": ["BoltzTraP2 interpolated the bands from 5643 irreducible k-points. The sums over the Fermi surface are at 300 K, without spin–orbit coupling. The plasma frequency is Drude's, unscreened. All electrons are taken to have one mean free path λ, which isn't calculated. Correlations that make electrons heavier are left out."], "values": {"plasma_frequency_eV": 2.05, "rms_fermi_velocity_1e5_m_per_s": 3.5, "resistivity_times_mean_free_path_1e-16_ohm_m2": 43.9, "lowest_plasma_frequency_eV": 1.87, "highest_plasma_frequency_eV": 2.38, "resistivity_times_mean_free_path_along_best_axis_1e-16_ohm_m2": 34.3, "resistivity_times_mean_free_path_along_worst_axis_1e-16_ohm_m2": 51.1}, "structure": {"cell": {"a": 7.471, "c": 7.947}, "sites": [["La", "8h", 0.1908, 0.3293, 0], ["Ni", "2a", 0, 0, 0], ["B", "4e", 0, 0, 0.3886], ["B", "8g", 0.0944, 0.5944, 0.25], ["B", "16i", 0.0403, 0.8301, 0.2361]], "relaxed_in": "r²SCAN", "starting_structure": "a guess, made by putting other elements into another crystal's structure, and relaxing or resizing it with learned potentials"}, "ground_state": {"method": "r²SCAN", "program": "dft", "energy_above_hull_meV_per_atom": 85, "magnetic_order": "none"}, "notes_on_the_results": {"notes": ["The plasma frequency is 1.87 eV in the ab plane and 2.38 along c, with a root mean square of 2.05. On their own k-mesh, these sums have 0.15 states per eV and atom at the Fermi level.", "The resistivity times λ is 51.1 × 10⁻¹⁶ Ω m² in the ab plane and 34.3 along c, with a harmonic mean of 43.9."]}, "run_times": {"this_property": ["r²SCAN single point with band energies, 20 runs (38 atoms, 96 k-points): from 14 s (bands at 60 k-points) to 4.0 min (bands at 940 k-points) on 16 vCPUs, summing to 37 min.", "BoltzTraP2, band interpolation and Boltzmann transport, 6 runs (38 atoms): from 2 s (7 bands, 30 irreducible k-points) to 29 s (8 bands, 2,093 irreducible k-points) on 4 vCPUs (Intel Xeon), summing to 44 s.", "BoltzTraP2, band interpolation and Boltzmann transport (38 atoms, 8 bands, 5,643 irreducible k-points): 2.6 min on 32 vCPUs (AMD EPYC).", "Together these used 11 vCPU-hours."]}}